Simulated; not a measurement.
{"title": "Diffusion of Ti through NbC, as an interstitial", "series": ["Guests in NbC, between the sites", "Ti in conducting carbides, between the sites"], "method": "Plane-wave PAW DFT in our DFT code, in a neutral periodic cell of the ideal crystal, of fixed size, at 0 K, with no zero-point energy or spin–orbit coupling. The learned potential PET-OMat-S 1.0 proposed starting structures, and gives none of the values. r²SCAN relaxed them with quicker settings: a 2×2×2 k-mesh, a smearing of 0.2 eV, coarser grids, larger cores for a host's late metals, and plane waves that fade out around 390 eV. r²SCAN's energies are single points at those structures, on a 5×5×5 mesh (interpolated from a coarser one) with that cutoff at 390 eV and a search for lower electronic and magnetic states, and are extrapolated from a smearing of 0.1 eV to none. PBEsol, RPBE and optB86b-vdW gave single points on the coarse mesh, with spin only where r²SCAN has moments and with those structures stretched to each one's own lattice, and take r²SCAN's correction for the mesh. HSE06 did likewise at r²SCAN's lattice, for r²SCAN's lowest form and highest saddle alone, though a hybrid on so coarse a mesh is unreliable in a conductor.", "search": "The potential found 9 forms and tried 33 paths between them. r²SCAN then made 14 relaxations, screened the saddles that could matter by single points, and made 1 climbing-image elastic band, from bent starts. No saddle's vibrations were calculated. The search lets the guest push out a host atom that stays near, but adds no other defect to the ideal crystal. This is diffusion through the perfect lattice, while in a real film grain boundaries are often much faster.", "definitions": "The migration barrier is the highest saddle of the lowest path found on which the guest can travel without end, over the defect's lowest form. The highest saddle over the guest's own element is the solution energy plus the barrier. The guest comes from hexagonal close-packed Ti. The host's formation energy takes its carbon from diamond. A relaxation volume is by how much the defect would swell a free crystal, and directions are on the conventional cell's three axes.", "known_errors": "Interstitials' barriers in compounds haven't been checked against measurements. In tests, a final mesh 1.6 times as dense moved 9 barriers by 0.01 eV on average (0.4% of their size, and 0.03 eV at most), and 21 vacancies' formation energies by 0.03 eV on average (1.4% of their size, and 0.13 eV at most). Cells of twice the size moved 14 barriers by 0.09 eV on average (3.0% of their size, and 0.39 eV at most), and 12 vacancies' formation energies by 0.07 eV on average (2.3% of their size, and 0.29 eV at most). VASP in our DFT code's place moved 7 barriers by 0.01 eV on average (0.3% of their size, and 0.02 eV at most), and 4 vacancies' formation energies by 0.01 eV on average (0.3% of their size, and 0.02 eV at most). The search can miss a lower path or form. Of 53 routes that a test searched again, twice as hard and with other potentials, 4 ended with a saddle or a resting form over 0.1 eV lower, and 2 with one that much higher, by up to 23% of the barrier. ", "host": {"name": "NbC", "structure": "rock salt", "space_group": "Fm-3m (225)", "r²SCAN lattice constants, Å": [4.482, 4.482, 4.482], "r²SCAN bulk modulus, GPa": 311, "supercell": "128 sites, at least 12.68 Å from their images", "formation energy, eV per atom": {"r²SCAN": -0.69, "PBEsol": -0.63, "RPBE": -0.61, "optB86b-vdW": -0.65}, "r²SCAN mean Bader charges, e": {"Nb": 1.85, "C": -1.85}, "r²SCAN chemical potentials, in eV from the pure elements'": {"Nb-rich (where C vacancies cost nothing)": {"Nb": -1.32, "C": -0.06}, "C-rich": {"Nb": -1.38, "C": 0.0}}}, "values": {"migration barrier, eV": {"r²SCAN": 0.8, "PBEsol": 0.64, "RPBE": 0.7, "optB86b-vdW": 0.69, "HSE06": 0.84}, "solution energy, eV": {"r²SCAN": 7.3, "PBEsol": 7.61, "RPBE": 7.35, "optB86b-vdW": 7.39}, "highest saddle over the guest's own element, eV": {"r²SCAN": 8.11, "PBEsol": 8.26, "RPBE": 8.05, "optB86b-vdW": 8.08}, "directions": "That barrier is for travel in all three dimensions.", "agreement": "r²SCAN, PBEsol, RPBE and optB86b-vdW put the migration barrier from 0.64 to 0.80 eV, a spread of 20% of r²SCAN's value."}, "rates": {"about": "Each is log₁₀ of a rate in s⁻¹, as ν exp(−E/kT) with that functional's energy. ν is 3.8 THz, the frequency in a sine-shaped well of the limiting hop's r²SCAN height, length and mass. That leaves out the entropy and the number of equivalent hops, which can add two or more decades, and an error of 0.1 eV is 0.75 decades at 400 °C.", "one interstitial's passages over the highest saddle": {"100 °C": {"r²SCAN": 1.7, "PBEsol": 3.9, "RPBE": 3.1, "optB86b-vdW": 3.2}, "400 °C": {"r²SCAN": 6.6, "PBEsol": 7.8, "RPBE": 7.3, "optB86b-vdW": 7.4}, "800 °C": {"r²SCAN": 8.8, "PBEsol": 9.6, "RPBE": 9.3, "optB86b-vdW": 9.3}}}, "the lowest form, in r²SCAN": {"form": "The guest lies off the sites, 1.91 Å from the nearest.", "guest's nearest atoms' distances, Å": {"C": [1.98, 1.98, 1.98, 1.98], "Nb": [2.39, 2.39, 2.39, 2.4]}, "guest's Bader charge, e": 1.23, "guest's Bader volume, Å³": 7.3, "guest's moment, μB": 0.0, "relaxation volume, Å³": 22.0, "atoms around the guest (x y z from it, Å)": "C -1.14 -1.14 -1.14; C -1.12 1.16 1.16; C 1.16 1.16 -1.12; C 1.16 -1.12 1.16; Nb 1.41 -1.36 -1.36; Nb -1.36 1.42 -1.36; Nb -1.36 -1.36 1.42; Nb 1.39 1.39 1.39"}, "the highest saddle, in r²SCAN": {"on a hop in which": "the guest moves 2.28 Å", "guest's nearest atoms' distances, Å": {"C": [1.93, 1.93, 2.17], "Nb": [2.12, 2.36]}, "guest's Bader charge, e": 1.18, "guest's Bader volume, Å³": 8.0, "guest's moment, μB": 0.0, "relaxation volume, Å³": 21.5, "atoms around the guest (x y z from it, Å)": "C 0.93 -1.65 0.31; C -1.65 0.93 0.31; Nb 1.48 1.48 0.37; C 0.88 0.88 -1.78; Nb -1.65 -1.65 0.40; C -1.33 -1.33 -1.83; Nb 0.97 -1.50 -2.02; Nb -1.50 0.97 -2.02; C 0.90 0.90 2.42; Nb 0.89 -1.39 2.53; Nb -1.39 0.89 2.53; C -1.39 -1.39 2.56; Nb 3.17 -1.40 0.31; Nb -1.40 3.17 0.31; C 3.37 0.86 0.32; C 0.86 3.37 0.32"}, "path": {"about": "Energies here are r²SCAN's with the quicker settings, over form A, which is the lowest with the final ones. These hops can be repeated without end, and each round advances the guest by 1.58 Å along [1 0 -1] on average.", "forms": {"A": {"energy, eV": 0.0, "form": "The guest lies off the sites, 1.91 Å from the nearest."}}, "hops": [{"from": "A", "to": "A", "in which": "the guest moves 2.28 Å", "top, eV": 0.75}]}, "notes_on_the_results": {"doubts": ["In PBEsol and RPBE, unlike r²SCAN, this ideal crystal would gain by forming vacancies or its elements at any chemical potentials, so they have no values at the limits. In PBEsol that may come only from a slight distortion of the perfect supercell."]}, "run_times": ["r²SCAN relaxation of the perfect supercell, in our DFT code (128 atoms): 99 s on 16 vCPUs (AMD EPYC).", "r²SCAN single points at the full cutoff, on the fine mesh with a search for lower electronic states, and on the coarse mesh, in our DFT code (128 atoms): 658 s on 16 vCPUs (AMD EPYC).", "single points in PBEsol, RPBE, optB86b-vdW, in our DFT code (128 atoms): 96 s on 8 vCPUs (AMD EPYC).", "relaxations of a reference crystal or molecule in each functional, in our DFT code, 8 runs (1 to 8 atoms): 4 to 12 s each on 8 vCPUs (AMD EPYC).", "a search for forms and paths with the learned potential PET-OMat-S 1.0, which only proposes structures (129 atoms): 936 s on 8 vCPUs (AMD EPYC).", "a stretch of the search for the lowest path, which is many r²SCAN relaxations and elastic bands, in our DFT code (129 atoms): 92 s on one H100.", "r²SCAN single points at the full cutoff, on the fine mesh with a search for lower electronic states, and on the coarse mesh, in our DFT code, 2 runs (129 atoms): 27 to 43 s each on one H100.", "single points in PBEsol, RPBE, optB86b-vdW, in our DFT code (129 atoms): 14 s on one H100.", "single points in HSE06, in our DFT code (129 atoms): 56 s on one H100."]}